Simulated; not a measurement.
{"property": "binding of a point defect to a dislocation", "host": "Ru", "host_structure": "hcp", "dislocation": "basal ⟨a⟩ edge dislocation", "burgers_vector": "1/3⟨11-20⟩, 2.69 Å long", "line": "⟨1-100⟩", "glide_plane": "(0001)", "defect": "interstitial C", "series": ["Interstitials at the basal ⟨a⟩ edge dislocation in Ru, by defect", "Interstitial C at the dislocations of Ru, by dislocation", "Interstitial C at the basal ⟨a⟩ edge dislocation in hcp elements, by host"], "definition": "The defect's energy in the perfect crystal less that at its best place found at the core, each over the same cell without it, so that a positive value means attraction. The defect is defined by the atoms added and removed, and may take any shape.", "cell": "A periodic cell of 744 atoms, 9.3 Å long along the line, has two straight dislocations of opposite sign. Each lies 23 Å from the nearest other, and the cell was strained to cancel its mean normal stresses across the line, which leaves shear stresses of up to 1.7 GPa. Like dislocations repeat every 42 Å on a glide plane, which makes a split or spread core narrower than a lone one. One dislocation takes the defect.", "method": "Plane-wave PAW DFT in our DFT code, at 0 K, with no vibrations or spin–orbit coupling. Every run has a cutoff of 330 eV (the middle of its fade, and below the program's default for many elements), with our DFT code's larger frozen core for Ru, and Gaussian smearing of 0.25 eV. PBEsol relaxed the structures, at its own lattice. The values in r²SCAN and RPBE are single points on those, scaled to each one's own volume. Each supercell's energy follows our DFT code's search for lower electronic states, magnetic ones included. The reference is a perfect supercell of 256 atoms with the same length along the line. Forces are under 0.02 eV/Å, with the atoms over 11 Å across the line from the defect held, on a 1×1×2 k-mesh that is shifted by a quarter step. Half-shifted meshes of 2×3×7 and 3×3×7 in the two cells, run from the same moments with no new search, change PBEsol's binding by +0.02 eV, which is added to each method's value. They also decide between places within 0.08 eV.", "search": "At the core the learned potential PET-MAD made 72 relaxations, from unlike hollows and other places and from random leaps. DFT relaxed 3 structures: the lowest of those. The perfect crystal was searched likewise, with 1 in DFT.", "known_errors": "This kind of calculation narrowly missed its check against measurements. r²SCAN gave 9 of 13 bindings within a factor of 1.5 (median error 18%), while H in Al, N in Fe, O in Ta and Ag in Al were 36 to 70% too weak. Differences between like cases had 13 of 16 signs right, but a median error of 53%, where 50% was allowed. That covers only the hosts Al, Fe, Ni, Cu, Ag, Ta and W. In a test with embedded-atom potentials, this cell bound a vacancy 35% more strongly in Mg and 9% more strongly in Zr than a cell over twice as wide. In 5 DFT repeats, a line at least half as long again changed the binding by 0.015 eV (3%) on average. In 11 random cases, a search twice as wide and from another seed changed none by over 0.03 eV (3%). On nine bindings in Al, Cu, Mo and W, eight of them in smaller cells, r²SCAN in VASP differed by 0.012 eV (2%) on average, and by at most 0.035 eV (9%). On 27 in Al, Nb and Ta it differed by 0.029 eV (4%) on average, and most for Fe, whose moments differed too: by 0.12 eV (14%) in Ta, and by 0.23 eV in Nb, where our DFT code found no binding. In 58 tests of r²SCAN, PBEsol and RPBE on small cells, these settings gave forces within 0.5% of those at 600 eV with the default cores.", "binding_energy_eV": {"PBEsol": 1.79, "r²SCAN": 1.81, "RPBE": 1.61}, "agreement": "All find attraction. They span 0.20 eV, or 12% of their mean size.", "by_place": {"about": "PBEsol's binding at each unlike place that it relaxed, on the relaxations' mesh, plus the finer meshes' change of the best place's binding. So the other rows can be 0.1 eV off.", "columns": ["x from the core's middle (Å)", "y", "the clean site's volume (% over the crystal's)", "nearest atoms", "binding (eV)"], "rows": [[0.3, 1.0, 4.2, "6 Ru at 2.00–2.21 Å", 1.79], [-1.1, 1.1, 4.6, "6 Ru at 1.98–2.39 Å", 1.77], [-1.2, 2.5, 8.5, "6 Ru at 1.96–2.27 Å", 1.74]]}, "structures_in_PBEsol": {"about": "Of the main states. Atoms are given in Å from the guest, with z along the line, and at the core y normal to (0001). The crystal's nearest neighbours are 2.66 Å apart. An interstitial's clean site is the six nearest atoms of the clean cell. A Löwdin charge depends on its basis, and suits only a comparison of the two places.", "clean_core": {"atoms_unlike_the_crystal's_by_common_neighbour_analysis_in_4.66_ang_of_line": {"fcc": 4, "other": 10}}, "at_the_core": {"ang_from_the_core's_middle": 1.0, "side": "on the glide plane", "clean_site's_Voronoi_volume_percent_over_the_crystal's": 4.2, "nearest_atoms": "6 Ru at 2.00–2.21 Å", "host_atoms_that_moved_over_0.3_bonds": 0, "Lowdin_charge_e": -0.66, "moment_added_to_the_cell_muB": 0.0, "atoms": ["C 0.00 0.00 0.00", "Ru -1.73 0.84 0.54", "Ru 1.76 0.84 0.50", "Ru 0.01 0.89 -1.85", "Ru 1.25 -1.50 -0.68", "Ru -1.29 -1.49 -0.68", "Ru -0.04 -1.44 1.68", "Ru 0.01 2.90 -0.26", "Ru 0.25 0.83 2.87", "Ru -0.03 -1.42 -3.02", "Ru 2.48 -1.48 1.74", "Ru -2.52 -1.48 1.73", "Ru -0.02 -3.61 0.20", "Ru -3.10 0.83 -1.94", "Ru -1.45 2.87 2.03", "Ru 3.16 0.82 -1.96", "Ru 1.51 2.91 2.00"]}, "in_the_perfect_crystal": {"nearest_atoms": "6 Ru at 1.99 Å", "host_atoms_that_moved_over_0.3_bonds": 0, "Lowdin_charge_e": -0.61, "moment_added_to_the_cell_muB": 0.0, "atoms": ["C 0.00 0.00 0.00", "Ru 1.43 -1.11 -0.82", "Ru -1.43 1.11 0.82", "Ru -1.43 -1.11 -0.82", "Ru 1.43 1.11 0.83", "Ru 0.00 1.11 -1.65", "Ru 0.00 -1.11 1.65", "Ru 0.00 -1.08 -3.14", "Ru 0.00 1.08 3.14", "Ru 2.73 1.08 -1.57", "Ru -2.73 1.08 -1.57", "Ru -2.73 -1.08 1.57", "Ru 2.73 -1.08 1.57", "Ru 1.36 3.21 -0.78", "Ru -1.36 3.21 -0.78", "Ru -1.36 -3.21 0.78", "Ru 0.00 -3.21 -1.56", "Ru 1.36 -3.21 0.78", "Ru 0.00 3.21 1.57"]}}, "run_times": ["PBEsol relaxation of the host alone in the dipole's cell, with a search for lower electronic states, in our DFT code (744 atoms): 293 s on one H200.", "a search of a defect's sites and shapes, with the learned potential PET-MAD, 2 runs (256 to 744 atoms): 378 to 392 s each on 16 vCPUs (AMD EPYC, Intel Xeon).", "PBEsol relaxation of the defect in the dipole's cell, with a search for lower electronic states, in our DFT code, 3 runs (745 atoms): 207 to 213 s each on one H200.", "PBEsol single point of the host alone in the dipole's cell, on a finer mesh, in our DFT code (744 atoms): 172 s on one H200.", "PBEsol single point of the defect in the dipole's cell, on a finer mesh, in our DFT code, 3 runs (745 atoms): 176 to 203 s each on one H200.", "r²SCAN single point of the defect in the dipole's cell, with a search for lower electronic states, in our DFT code (745 atoms): 332 s on one H200.", "r²SCAN single point of the host alone in the dipole's cell, with a search for lower electronic states, in our DFT code (744 atoms): 313 s on one H200.", "RPBE single point of the defect in the dipole's cell, with a search for lower electronic states, in our DFT code (745 atoms): 189 s on one H200.", "RPBE single point of the host alone in the dipole's cell, with a search for lower electronic states, in our DFT code (744 atoms): 185 s on one H200.", "PBEsol relaxation of the host alone in the perfect supercell, with a search for lower electronic states, in our DFT code (256 atoms): 671 s on 16 vCPUs (AMD EPYC).", "PBEsol relaxation of the defect in the perfect supercell, with a search for lower electronic states, in our DFT code (257 atoms): 599 s on 16 vCPUs (AMD EPYC).", "PBEsol single point of the host alone in the perfect supercell, on a finer mesh, in our DFT code (256 atoms): 28 s on one H200.", "PBEsol single point of the defect in the perfect supercell, on a finer mesh, in our DFT code (257 atoms): 34 s on one H200.", "r²SCAN single point of the defect in the perfect supercell, with a search for lower electronic states, in our DFT code (257 atoms): 1,213 s on 16 vCPUs (AMD EPYC).", "r²SCAN single point of the host alone in the perfect supercell, with a search for lower electronic states, in our DFT code (256 atoms): 1,040 s on 16 vCPUs (AMD EPYC).", "RPBE single point of the defect in the perfect supercell, with a search for lower electronic states, in our DFT code (257 atoms): 575 s on 16 vCPUs (AMD EPYC).", "RPBE single point of the host alone in the perfect supercell, with a search for lower electronic states, in our DFT code (256 atoms): 582 s on 16 vCPUs (AMD EPYC)."]}